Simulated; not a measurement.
{"formula": "Cs2BeS2", "space_group": "P2_1/c", "property": "orbital make-up of the electronic states", "method": {"name": "r²SCAN+rVV10, with Löwdin's projections of the states", "program": "our DFT code", "known_error": "In our tests on 61 crystals, our DFT code and VASP agreed within 0.05 eV on a centre and 1 point on a share nine times in ten, but another choice of orbitals often changes a share by 10 to 60% of itself, and typically moves a centre by 0.1 eV, or by 0.3 for an early metal's d and 0.7 for a metal's p."}, "notes": ["Our DFT code projects the states on free atoms' orbitals, made orthogonal by Löwdin's method, and our own script averages over energy, so counts and shares are approximate.", "A shell's centre is the mean energy of the middle 80% of its filled states, over all its element's atoms, and its marks are the means around their 10% and 90% points. Its count includes its share of the bonds, so a formally empty shell has one too.", "Energies are from the valence-band top, and states are counted down to −17 eV. A shell may have gaps between its marks, so its centre is a mean and needn't be a level. Weight in a distant band can pull a mark far out, and the centre too.", "The shares of the highest filled and the lowest empty state are means over any states that are degenerate with them. Those within 0.3 eV can differ, since a flatter band nearby can outweigh that state.", "The empty d shell of Cs isn't projected on, so the other atoms' shares take in part of that weight.", "These states are calculated without spin–orbit coupling, which would split Cs 5p.", "The remaining notes are on the crystal's structure and ground state.", "The gap in r²SCAN+rVV10 is typically 20 to 30% too narrow, by our tests."], "caution": "Some of these results are doubtful; see the notes after them.", "structure": {"cell": {"a": 9.32, "b": 7.033, "c": 13.176, "beta": 132.19}, "sites": [["Cs", "4e", 0.0224, 0.1804, 0.3826], ["Cs", "4e", 0.358, 0.1052, 0.2651], ["Be", "4e", 0.359, 0.5719, 0.4787], ["S", "4e", 0.1444, 0.6883, 0.4516], ["S", "4e", 0.4835, 0.6613, 0.4056]], "relaxed_in": "r²SCAN+rVV10", "starting_structure": "a guess, made by putting other elements into another crystal's structure, and relaxing or resizing it with learned potentials"}, "values": {"filled_shells": {"Cs 5p": {"electrons_per_atom": 5.9, "centre_eV": -8.13, "lower_mark_eV": -8.5, "upper_mark_eV": -7.8}, "S 3p": {"electrons_per_atom": 5.0, "centre_eV": -1.43, "lower_mark_eV": -3.4, "upper_mark_eV": -0.3}}, "shares_within_0.3_eV_of_the_valence_band_top_percent": {"S 3p": 95, "the rest": 5}, "shares_within_0.3_eV_of_the_conduction_band_bottom_percent": {"S 3p": 4, "the rest": 96}, "shares_of_the_highest_filled_state_percent": {"S 3p": 96, "the rest": 4}, "shares_of_the_lowest_empty_state_percent": {"S 3p": 1, "the rest": 99}}, "ground_state": {"method": "r²SCAN+rVV10", "program": "our DFT code", "energy_above_hull_meV_per_atom": 0, "magnetic_order": "none"}, "notes_on_the_results": {"notes": ["The highest energy at which Cs 5p holds most of the states is −7.74 eV, and the next band begins 3.90 eV above that.", "The rest of the states lies in shells that aren't named, such as most elements' outer s, or in no orbital, as between the atoms. At the conduction-band bottom it is so large that the named shells are a poor description. Most metals' empty p shells aren't projected on, so their neighbours' counts and shares take in part of that weight.", "The remaining notes are on the crystal's structure and ground state.", "Learned potentials relaxed some other structures of this formula and put them higher, and DFT didn't calculate them, so one may still be lower."]}, "run_times": {"this_property": ["Our DFT code, r²SCAN+rVV10 single point with density of states (20 atoms, 36 k-points, 288-point k-mesh for the density of states): 45 s on 16 vCPUs (AMD EPYC)."]}}